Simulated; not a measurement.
{"material": "P2₁2₁2 Pd₇Se₄(100) on P4/nmm SnO(001)", "family": "metals on semiconductors and insulators", "design": {"substrate": "SnO", "film": "Pd7Se4", "fit": 1}, "method": "One abrupt interface between two stoichiometric slabs in vacuum, at 0 K, with the film strained to the substrate. Indices are on the axes of each space group's standard setting. Each crystal was relaxed beforehand in r²SCAN+rVV10 in VASP. The learned potential PET-MAD ranked its faces and endings, and with D3 chose the arrangement, and but for magnetic metals and some other magnets set the film's thinning and inner displacements and each slab's far face, which DFT holds as they are. r²SCAN+rVV10 in our DFT code (PAW, 480 eV, dipole correction) relaxed up to 6 Å on each side of the interface, and the same atoms of each slab alone, for up to three pairs of endings. The values are those of the pair with the highest work of separation less the cost of its two cuts, which is the potential's less what the bare slabs gain in DFT. Band edges are those of the unstrained bulk crystals in HSE06, plus any spin–orbit shift from r²SCAN in VASP, lined up by the atoms' potentials in each slab's middle, and followed to the interface along any field there.", "check_against_measurements": {"summary": "The barriers were compared with published measurements on 249 pairs, whatever face was measured and with a pair's two barriers related by its measured gap, and were 0.45 eV off for electrons and 0.53 for holes (root mean square), with the largest misses on wide gaps. Their differences between two substrates under one metal beat predicting none, though for electrons only narrowly without the gaps of over 5 eV, but those between two metals on one substrate didn't: they were 0.44 eV off against 0.38, though 70% of those measured at 0.2 eV or more had the right sign. The works were compared with those of 62 pairs, mostly from liquid drops on ceramics or glass and then raised by 28% (the median by which the solid metals' calculated surface energies exceed their liquids' measured surface tensions), and were 0.76 J/m² too high on average, most of all on nitrides, SiC and diamond, and their differences were worse than predicting none (1.04 against 0.54 J/m²). The dipole is unchecked. Where two metals' barriers were calculated to differ by 0.65 eV or more, the measured difference was typically a third of that, so a ranking of metals is the calculation's, and may not hold in real contacts. The 25 electron barriers that were calculated at 0.6 eV or less, with 1.5 eV or more for holes, were 0.5 eV too low on average. About a fifth of the library was added after this comparison: most of its magnets, ordered alloys and semimetals, every crystal of over 24 atoms, and those with Pr, Nd or a noble gas. Eleven electron barriers with those metals, seven of them Cr's, were then 0.77 eV off, or 0.43 without Cr on BN, which was 2.2 eV too low. Three more were stopped unfinished.", "properties": {"electron barrier": {"bar": "missed, with an error in a change of substrate of 0.63 eV, against a bar of 0.40 and 1.31 for predicting no change", "least_change_taken_as_resolved": "0.65 eV"}, "hole barrier": {"bar": "missed, with an error in a change of substrate of 0.80 eV, against a bar of 0.40 and 1.71 for predicting no change", "least_change_taken_as_resolved": "0.8 eV"}}, "failed": {"a barrier's change between two metals on one substrate": "an error of 0.44 eV, against a bar of 0.40 and 0.38 for predicting no change", "work of separation": "an error in a change of 1.04 J/m², against a bar of 0.45 and 0.54 for predicting no change"}}, "known_limit": "Against measurements of liquid metals on crystals with a gap, this method's works of separation did worse than predicting no change. They are those of ideal, clean faces, and can be many times the measured ones, above all on diamond, SiC and nitrides.", "warnings": ["Nothing tests how far the two crystals would react in time, or whether this interface could be grown. Other faces, endings or oxygen contents can give very different values."], "caution": "Some of these results are doubtful; see the notes after them.", "substrate": {"formula": "SnO", "space_group": "P4/nmm", "lattice_lengths_A": [3.797, 3.797, 4.771], "face": "(001)", "cells_in_the_ending": 1, "outer_planes_before_relaxing": "Sn, O₂ at 1.2 Å, Sn at 2.3 Å", "on_the_relaxed_bare_face": "each element's outermost atom lies at a depth of 0.0 Å for Sn and 1.2 Å for O", "hse06_gap_eV": 0.24, "r2scan_rvv10_gap_without_spin_orbit_coupling_eV": -0.01, "spin_orbit_coupling_included": true, "bare_ionisation_energy_eV": 4.37, "bare_electron_affinity_eV": 4.13}, "film": {"formula": "Pd7Se4", "space_group": "P2_12_12", "lattice_lengths_A": [6.988, 10.298, 5.315], "face": "(100)", "cells_in_the_ending": 1, "outer_planes_before_relaxing": "Pd, PdSe at 0.9 Å, Pd₂ at 1.4 Å, PdSe₂ at 2.2 Å", "on_the_relaxed_bare_face": "each element's outermost atom lies at a depth of 0.0 Å for Se and 0.7 Å for Pd", "note": "The lattice lengths are the unstrained crystal's, and the bare levels the strained film's.", "bare_work_function_eV": 5.03}, "fit": "1 cell of Pd₇Se₄(100) on 4 of SnO(001), with [001] along [110], in 57.7 Å² and 124 atoms; the film is strained by +4.3% and +1.0% in the plane and −3.8% along its normal", "values": {"electron_barrier_eV": -0.08, "hole_barrier_eV": 0.32, "work_of_separation_J_per_m2": 1.39, "shortest_distance_across_A": 2.58, "interface_dipole_eV": 0.98}, "standard_errors": {"electron_barrier_eV": 0.2, "hole_barrier_eV": 0.2, "interface_dipole_eV": 0.2}, "definitions": {"electron_barrier_eV": "The substrate's conduction edge less the Fermi level.", "hole_barrier_eV": "The Fermi level less the substrate's valence edge.", "work_of_separation_J_per_m2": "The energy to part the interface into two relaxed slabs, with the film still strained.", "shortest_distance_across_A": "The shortest distance between an atom of the substrate and one of the film.", "interface_dipole_eV": "How far joining raises the film's levels against the substrate's, from where a common vacuum level puts them.", "standard_errors": "Rough allowances for tied endings, a field in a slab, charge in r²SCAN's bands or a semimetal's gap on the k-mesh. They aren't statistical, and leave out the method's own error."}, "search": ["the learned potential PET-MAD, with D3's dispersion, relaxed 30 placings of 3 pairs of endings, and has a work of separation of 1.41 J/m² for this one", "SnO ends, before relaxing and in one cell of its face, in Sn, O₂ at 1.2 Å, Sn at 2.3 Å", "Pd₇Se₄ ends, before relaxing and in one cell of its face, in Pd, PdSe at 0.9 Å, Pd₂ at 1.4 Å, PdSe₂ at 2.2 Å", "Pd₇Se₄ is chiral, and the search may have laid it in either hand"], "other_endings": ["in the same DFT with Pd₇Se₄ ending in PdSe, Pd₂ at 0.6 Å, PdSe₂ at 1.3 Å, Pd₂ at 2.1 Å, which ranks 0.23 J/m² behind: electron barrier 0.02 eV, hole barrier 0.22 eV, dipole +0.95 eV and work of separation 1.16 J/m², with a bare work function of 5.10 eV for Pd₇Se₄ and Pd–Sn nearest across (its joined cell's furthest atom, of Se, moved 0.40 Å; less sure, for charge in r²SCAN's own bands)", "in the same DFT with Pd₇Se₄ ending in Se, Pd₂ at 0.5 Å, PdSe₂ at 1.2 Å, Pd₂ at 2.0 Å, which ranks 0.39 J/m² behind: electron barrier −0.17 eV, hole barrier 0.41 eV, dipole +1.26 eV and work of separation 0.98 J/m², with a bare work function of 5.22 eV for Pd₇Se₄ and Pd–Sn nearest across (its joined cell's furthest atom, of Se, moved 0.54 Å; less sure, for charge in r²SCAN's own bands and a negative barrier)"], "bonding": "shortest distance across 2.58 Å (Pd–Sn, the film's atom first); contacts within 1.17 times their covalent radii and 0.7 Å of both atoms' shortest: Pd–Sn 13.9 per nm² at 2.58–2.81 Å, Se–Sn 1.7 per nm² at 2.83 Å", "structure": {"cell_A": [[3.797, 3.797, 0.0], [-7.594, 7.594, 0.0], [0.0, 0.0, 50.4]], "symbols": "Sn O O Sn Sn O O Sn Sn O O Sn Sn O O Sn Sn O O Sn Sn O O Sn Sn O O Sn Sn O O Sn Sn O O Sn Sn O O Sn Sn O O Sn Sn O O Sn Sn O O Sn Sn O O Sn Sn O O Sn Sn O O Sn Sn O O Sn Sn O O Sn Sn O O Sn Sn O O Sn Se Pd Pd Pd Se Se Pd Pd Se Pd Pd Se Pd Pd Pd Se Se Pd Pd Se Pd Pd Se Pd Pd Pd Se Se Pd Pd Se Pd Pd Se Pd Pd Pd Se Se Pd Pd Se Pd Pd", "substrate_atoms": 80, "positions_from_the_learned_potential_A": [[-3.8, 5.7, 7.34], [-0.01, 7.6, 8.5], [-1.9, 5.7, 8.5], [-1.9, 3.8, 9.65], [-3.8, 5.7, 12.24], [-3.8, 3.8, 13.4], [-1.9, 5.7, 13.4], [-1.9, 3.8, 14.55], [-3.8, 5.7, 17.02], [-3.8, 3.8, 18.17], [-1.9, 5.7, 18.17], [-1.9, 3.8, 19.32], [-3.8, 5.7, 21.79], [-3.8, 3.8, 22.94], [-1.9, 5.7, 22.94], [-1.9, 3.8, 24.09], [-3.91, 5.55, 26.72], [-0.09, 7.47, 28.0], [-2.01, 5.6, 27.85], [-1.96, 3.82, 29.04], [-3.8, 9.5, 7.34], [-3.8, 7.6, 8.5], [-1.9, 9.5, 8.5], [-1.9, 7.6, 9.65], [-3.8, 9.49, 12.24], [-3.8, 7.59, 13.4], [-5.7, 5.7, 13.4], [-1.9, 7.59, 14.55], [-3.8, 9.49, 17.02], [-3.8, 7.59, 18.17], [-5.7, 5.7, 18.17], [-1.9, 7.59, 19.32], [-3.8, 9.49, 21.79], [-3.8, 7.59, 22.94], [-5.7, 5.7, 22.94], [-1.9, 7.59, 24.09], [-3.83, 9.51, 26.73], [-3.92, 7.49, 27.7], [-2.02, 9.35, 27.94], [-2.08, 7.46, 28.99], [-0.0, 1.9, 7.34], [3.79, 3.8, 8.5], [1.89, 1.9, 8.5], [-5.7, 7.6, 9.65], [0.0, 1.9, 12.24], [0.0, 0.0, 13.4], [1.9, 1.9, 13.4], [-5.7, 7.59, 14.55], [0.0, 1.9, 17.02], [0.0, 0.0, 18.17], [1.9, 1.9, 18.17], [-5.7, 7.59, 19.32], [0.0, 1.9, 21.79], [0.0, 0.0, 22.94], [1.9, 1.9, 22.94], [-5.7, 7.59, 24.09], [0.15, 2.04, 26.83], [-7.44, 7.7, 27.8], [-5.54, 9.59, 28.1], [-5.67, 7.51, 29.01], [-0.0, 5.7, 7.34], [-0.01, 3.8, 8.5], [1.89, 5.7, 8.5], [1.89, 3.8, 9.65], [-0.0, 5.7, 12.24], [0.0, 3.8, 13.4], [-1.9, 1.9, 13.4], [1.9, 3.8, 14.55], [-0.0, 5.7, 17.02], [0.0, 3.8, 18.17], [-1.9, 1.9, 18.17], [1.9, 3.8, 19.32], [-0.0, 5.7, 21.79], [0.0, 3.8, 22.94], [-1.9, 1.9, 22.94], [1.9, 3.8, 24.09], [0.04, 5.66, 26.8], [0.11, 3.94, 28.15], [-1.78, 2.04, 27.83], [2.07, 3.91, 29.13], [-4.95, 5.5, 43.06], [-2.58, 5.43, 42.53], [1.74, 3.53, 42.18], [-6.55, 7.05, 41.96], [-4.72, 8.94, 42.13], [-0.08, 5.41, 42.37], [-2.35, 7.92, 41.5], [-0.76, 3.38, 41.23], [-0.62, 1.04, 40.72], [-3.52, 3.55, 40.87], [-5.87, 8.86, 39.93], [-3.12, 5.99, 40.03], [-5.49, 5.93, 39.57], [1.33, 3.96, 39.29], [-1.6, 4.39, 38.74], [0.24, 6.2, 38.72], [-3.91, 9.43, 38.68], [-2.02, 7.3, 38.17], [-0.02, 0.3, 37.9], [0.14, 2.72, 37.56], [-4.76, 7.5, 37.48], [-2.14, 2.47, 36.64], [-4.99, 5.21, 36.57], [-2.58, 5.31, 36.23], [1.85, 3.5, 35.95], [-6.64, 6.88, 35.43], [-4.68, 8.81, 35.36], [-0.32, 5.58, 35.42], [-2.35, 7.75, 34.85], [-0.59, 3.33, 34.54], [-0.6, 0.94, 34.3], [-3.49, 3.6, 33.91], [-5.94, 8.7, 33.21], [-3.32, 6.02, 33.41], [-5.68, 5.93, 32.99], [1.62, 3.76, 32.75], [-2.34, 4.73, 31.48], [-0.1, 5.59, 32.17], [-3.91, 9.11, 31.9], [-1.15, 7.68, 31.39], [-7.41, 7.56, 31.05], [0.58, 2.37, 31.03], [-3.98, 6.85, 30.91], [-1.8, 2.1, 31.04]], "relaxed_positions_A": [[-3.8, 5.7, 7.34], [-0.01, 7.6, 8.5], [-1.9, 5.7, 8.5], [-1.9, 3.8, 9.65], [-3.8, 5.7, 12.24], [-3.8, 3.8, 13.4], [-1.9, 5.7, 13.4], [-1.9, 3.8, 14.55], [-3.8, 5.7, 17.02], [-3.8, 3.8, 18.17], [-1.9, 5.7, 18.17], [-1.9, 3.8, 19.32], [-3.8, 5.7, 21.79], [-3.8, 3.8, 22.94], [-1.9, 5.7, 22.94], [-1.9, 3.8, 24.09], [-3.93, 5.57, 26.63], [-0.11, 7.49, 27.9], [-2.03, 5.62, 27.76], [-1.98, 3.84, 28.97], [-3.8, 9.5, 7.34], [-3.8, 7.6, 8.5], [-1.9, 9.5, 8.5], [-1.9, 7.6, 9.65], [-3.8, 9.49, 12.24], [-3.8, 7.59, 13.4], [-5.7, 5.7, 13.4], [-1.9, 7.59, 14.55], [-3.8, 9.49, 17.02], [-3.8, 7.59, 18.17], [-5.7, 5.7, 18.17], [-1.9, 7.59, 19.32], [-3.8, 9.49, 21.79], [-3.8, 7.59, 22.94], [-5.7, 5.7, 22.94], [-1.9, 7.59, 24.09], [-3.84, 9.53, 26.64], [-3.95, 7.5, 27.61], [-2.04, 9.35, 27.87], [-2.12, 7.48, 28.95], [-0.0, 1.9, 7.34], [3.79, 3.8, 8.5], [1.89, 1.9, 8.5], [-5.7, 7.6, 9.65], [0.0, 1.9, 12.24], [0.0, 0.0, 13.4], [1.9, 1.9, 13.4], [-5.7, 7.59, 14.55], [0.0, 1.9, 17.02], [0.0, 0.0, 18.17], [1.9, 1.9, 18.17], [-5.7, 7.59, 19.32], [0.0, 1.9, 21.79], [0.0, 0.0, 22.94], [1.9, 1.9, 22.94], [-5.7, 7.59, 24.09], [0.14, 2.05, 26.73], [-7.43, 7.72, 27.69], [-5.56, 9.63, 27.99], [-5.67, 7.52, 28.96], [-0.0, 5.7, 7.34], [-0.01, 3.8, 8.5], [1.89, 5.7, 8.5], [1.89, 3.8, 9.65], [0.0, 5.7, 12.24], [0.0, 3.8, 13.4], [-1.9, 1.9, 13.4], [1.9, 3.8, 14.55], [0.0, 5.7, 17.02], [0.0, 3.8, 18.17], [-1.9, 1.9, 18.17], [1.9, 3.8, 19.32], [0.0, 5.7, 21.79], [0.0, 3.8, 22.94], [-1.9, 1.9, 22.94], [1.9, 3.8, 24.09], [0.03, 5.69, 26.71], [0.1, 3.97, 28.04], [-1.79, 2.07, 27.75], [2.04, 3.92, 29.06], [-4.91, 5.44, 43.06], [-2.54, 5.37, 42.52], [1.79, 3.47, 42.18], [-6.5, 6.98, 41.96], [-4.68, 8.87, 42.12], [-0.04, 5.35, 42.36], [-2.3, 7.86, 41.5], [-0.72, 3.31, 41.23], [-0.58, 0.97, 40.71], [-3.48, 3.49, 40.87], [-5.83, 8.79, 39.93], [-3.08, 5.92, 40.02], [-5.45, 5.87, 39.56], [1.37, 3.9, 39.29], [-1.56, 4.32, 38.74], [0.28, 6.14, 38.71], [-3.86, 9.36, 38.68], [-1.98, 7.23, 38.16], [0.02, 0.24, 37.9], [0.19, 2.66, 37.55], [-4.72, 7.43, 37.48], [-2.1, 2.4, 36.64], [-4.95, 5.14, 36.57], [-2.53, 5.25, 36.22], [1.89, 3.44, 35.95], [-6.59, 6.8, 35.42], [-4.66, 8.76, 35.36], [-0.29, 5.54, 35.42], [-2.31, 7.69, 34.84], [-0.54, 3.28, 34.55], [-0.58, 0.87, 34.27], [-3.45, 3.59, 33.91], [-5.94, 8.6, 33.19], [-3.31, 6.02, 33.32], [-5.64, 5.85, 32.96], [1.63, 3.67, 32.72], [-2.32, 4.74, 31.41], [-0.07, 5.53, 32.23], [-3.93, 9.19, 31.91], [-1.1, 7.59, 31.32], [-7.45, 7.63, 30.98], [0.55, 2.43, 30.94], [-3.97, 6.91, 30.91], [-1.85, 2.13, 31.02]], "largest_force_eV_per_A": 0.041}, "notes_on_the_results": {"warnings": ["r²SCAN all but closes SnO's gap, so its edges are less sure.", "The Fermi level has reached r²SCAN's own conduction band, whose carriers hold it back, so the barriers are less sure. The edges are read just behind the relaxed atoms.", "A negative barrier's size isn't reliable, since the edges were corrected after the charge had settled, and the k-mesh misses the band's extremum. It means that there is little or no barrier, and that the other is about the gap.", "Alone, the slab of Pd₇Se₄ has rearranged, moving an atom of Pd by 2.3 Å. Its bare levels are that slab's, and the work is measured against it."]}, "run_times": ["structure search with the learned potential PET-MAD and D3 (124 atoms): 287 s on 16 vCPUs (AMD EPYC).", "r²SCAN+rVV10 potentials and edges of a bulk crystal in our DFT code (4 atoms): 7 s on 16 vCPUs (Intel Xeon).", "HSE06 band edges of a bulk crystal in our DFT code (4 atoms): 8 s on 16 vCPUs (AMD EPYC).", "r²SCAN+rVV10 relaxation of a slab in our DFT code, 7 runs (44 to 124 atoms): 134 to 1,127 s each on 16 vCPUs (Intel Xeon).", "r²SCAN+rVV10 single point of a slab in our DFT code, 7 runs (44 to 124 atoms): 109 to 914 s each on 16 vCPUs (Intel Xeon)."]}